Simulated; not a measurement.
{"formula": "LaYV2O8", "space_group": "I-4m2", "property": "lattice thermal conductivity", "of": {"temperature_K": 300}, "method": {"name": "the phonons' Boltzmann equation with three-phonon, four-phonon and isotope scattering, and wave-like tunnelling between branches, on forces from r²SCAN", "program": "The DFT code, phono3py 4.13 and FourPhonon 1.3, with our own scripts for the force constants", "known_error": "In our test of r²SCAN near 300 K on 44 crystals that are bonded in three dimensions, it lay typically 13% above single crystals' measured values and 50% above polycrystals', and one in ten was off by a factor of 2."}, "notes": ["La and Y are ordered here on sites with like surroundings, over which a real sample may mix them at random. The conductivity is the ordered model's. Scattering by disorder is left out, so the disordered alloy's may be several times lower, above all where it mixes unlike masses.", "The conductivity is a mean over directions, for the perfect lattice as it is at 0 K, whether or not that survives to this temperature.", "The force constants were fitted to the forces in 118 randomly displaced supercells, with Born charges found by perturbation theory with r²SCAN.", "The strongest bonds set the cubic forces' share, which says little of a loosely held atom.", "The carriers' medians are weighted by the heat that each mode carries, and that of the free path needn't be the product of the other two. These medians follow whichever modes still carry the heat, so more scattering can raise them.", "Branches are counted from the lowest at each wavevector.", "The phonons' mesh has 686 wavevectors, and a listed mode's share of the heat is that of all its equivalent wavevectors together. The modes nearest Γ also stand for the longer waves that the mesh misses, so their shares, and those of the lowest frequencies, depend on the mesh.", "Tunnelling between branches is in the conductivity, and is left out of the shares of the heat and of the medians.", "An element's sites are numbered in the order in which the structure lists them.", "Wavevectors q are in the reciprocal axes of the conventional cell.", "The remaining notes are on the crystal's structure and ground state.", "In our tests on thirteen oxides of pentavalent V, the gap in r²SCAN was from 13% narrower than the measured one to 30% wider, and more often wider."], "structure": {"cell": {"a": 7.304, "c": 6.412}, "sites": [["La", "2a", 0, 0, 0], ["Y", "2c", 0, 0.5, 0.25], ["V", "2b", 0, 0, 0.5], ["V", "2d", 0, 0.5, 0.75], ["O", "8i", 0.1848, 0, 0.6645], ["O", "8i", 0.3242, 0, 0.0747]], "relaxed_in": "r²SCAN", "starting_structure": "a guess, made by putting other elements into another crystal's structure, and relaxing or resizing it with learned potentials"}, "values": {"conductivity_W_per_m_K": 5.5, "conductivity_by_axis_W_per_m_K": {"a": 5.0, "b": 5.0, "c": 6.3}, "isotopically_pure_conductivity_W_per_m_K": 5.5, "conductivity_in_100_nm_grains_W_per_m_K": 4.1, "conductivity_by_axis_within_one_100_nm_grain_W_per_m_K": {"a": 3.6, "b": 3.6, "c": 4.9}, "frequency_below_which_heat_is_carried_in_100_nm_grains_cm-1": {"50%": 71, "90%": 190}, "percent_of_heat_by_the_lowest_three_branches_in_100_nm_grains": 71, "lattice_thermal_diffusivity_mm2_per_s": 2.5, "isochoric_heat_capacity_MJ_per_m3_K": 2.18, "heat_carriers": {"median_free_path_nm": 28, "median_speed_km_per_s": 3.5, "median_lifetime_ps": 7.0, "percent_of_heat_capacity_that_carries_half_the_heat": 1.3}, "frequency_below_which_heat_is_carried_cm-1": {"50%": 61, "90%": 172}, "percent_of_heat_by_frequency_cm-1": {"0 to 50": 33, "50 to 100": 44, "100 to 150": 9, "150 to 200": 7, "200 to 250": 0, "250 to 300": 1, "300 to 350": 1, "over 350": 4}, "percent_of_heat_by_branch": {"1": 35, "2": 28, "3": 15, "4": 2, "5": 2, "6": 2, "7 to 36": 16}, "modes_that_carry_the_most_heat": [{"branch": 3, "at": "q = (1/7, 0, 1/7)", "equivalent_wavevectors": 8, "frequency_cm-1": 69, "speed_km_per_s": 7.1, "lifetime_ps": 8.3, "percent_of_heat": 3.7}, {"branch": 2, "at": "q = (1/7, 0, 0)", "equivalent_wavevectors": 4, "frequency_cm-1": 20, "speed_km_per_s": 3.1, "lifetime_ps": 82, "percent_of_heat": 3.7}, {"branch": 3, "at": "q = (1/7, 0, 0)", "equivalent_wavevectors": 4, "frequency_cm-1": 45, "speed_km_per_s": 6.7, "lifetime_ps": 16, "percent_of_heat": 3.3}, {"branch": 1, "at": "q = (1/7, 0, 1/7)", "equivalent_wavevectors": 8, "frequency_cm-1": 24, "speed_km_per_s": 2.8, "lifetime_ps": 40, "percent_of_heat": 2.8}, {"branch": 2, "at": "q = (1/7, 0, 1/7)", "equivalent_wavevectors": 8, "frequency_cm-1": 42, "speed_km_per_s": 4.4, "lifetime_ps": 15, "percent_of_heat": 2.6}, {"branch": 2, "at": "q = (2/7, 1/7, 0)", "equivalent_wavevectors": 8, "frequency_cm-1": 47, "speed_km_per_s": 5.6, "lifetime_ps": 12, "percent_of_heat": 2.5}, {"branch": 1, "at": "q = (2/7, 1/7, 1/7)", "equivalent_wavevectors": 16, "frequency_cm-1": 49, "speed_km_per_s": 4.4, "lifetime_ps": 9.9, "percent_of_heat": 2.4}, {"branch": 1, "at": "q = (3/7, 1/7, 1/7)", "equivalent_wavevectors": 16, "frequency_cm-1": 54, "speed_km_per_s": 4.5, "lifetime_ps": 8.9, "percent_of_heat": 2.2}], "heat_capacity_weighted_anharmonic_linewidth_percent_of_frequency": 2.8, "cubic_forces_at_classical_thermal_displacements_percent_of_harmonic": 14, "four_phonon_percent_of_heat_carrying_phonons_scattering": 11, "tunnelling_percent_of_conductivity": 7}, "ground_state": {"method": "r²SCAN", "program": "dft", "energy_above_hull_meV_per_atom": 18, "magnetic_order": "none"}, "notes_on_the_results": {"notes": ["The conductivity would be 16% higher without four-phonon scattering, and 1% higher in the relaxation-time approximation.", "Our own correction for the longest sound waves, which phono3py's mesh samples poorly, gives 11% of the conductivity.", "The grains' walls are taken to scatter every phonon. The conductivity in grains includes 0.40 W/(m K) of tunnelling, which was calculated again with the walls' scattering added to the modes' widths. The values by axis within one grain include tunnelling.", "Tunnelling isn't calculated again for the mean values without four-phonon scattering and with one isotope of each element, but is held at 0.40 W/(m K).", "By the fitted force constants, the lowest optical mode at Γ is 79 cm⁻¹, moving the atoms mostly perpendicular to c, with 100% of its kinetic energy on O (70% on O2 and 30% on O1); and the lowest mode of the waves that double the cell, at the zone-boundary point q = (0, 0, 1), is 41 cm⁻¹, moving the atoms mostly perpendicular to c, with 38% of its kinetic energy on La, 23% on O (15% on O2), 21% on V (14% on V2) and 18% on Y. A mode can be low because its atoms are heavy, so these shares needn't show which atom is held most loosely.", "A separate calculation of its harmonic spectrum, by frozen waves, found no imaginary mode at its own wavevectors."]}, "run_times": {"this_property": ["Drawing of randomly displaced supercells: 1 s on 4 vCPUs (AMD EPYC).", "r²SCAN single point, 104 runs: from 8 s (36 atoms, 4 k-points) to 30 s (48 atoms, 2×2×2 k-mesh) on 4 vCPUs (AMD EPYC), summing to 29 min.", "r²SCAN single point, 18 runs (60 atoms): from 7 s to 16 s (both of those: 2×2×2 k-mesh) on 16 vCPUs (AMD EPYC), summing to 3.5 min.", "r²SCAN DFPT permittivity and Born charges with their ground state (12 atoms, 4×4×4 k-mesh, further k-points of its own for the field's response): 8 s on 16 vCPUs (AMD EPYC).", "phono3py and FourPhonon, phonon Boltzmann transport with three-phonon scattering and randomly sampled four-phonon processes, after a fit of force constants to given forces (12 atoms, 686 three-phonon q-points): 3.1 min on 16 vCPUs (AMD EPYC).", "Together these used 3.7 vCPU-hours."]}}